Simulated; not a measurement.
{"title": "Ordered monolayers of R–SH (R = ethyl) on bare Ru(0001)", "method": "Plane-wave PAW DFT in VASP 6.6.1, at 0 K with no vibrations. rev-vdW-DF2 relaxed the structures, and r²SCAN+rVV10, optB88-vdW and BEEF-vdW are single points on those. The three vdW-DFs use VASP's recommended PAW datasets at 500 eV, and r²SCAN+rVV10 harder ones at 600 eV. The single points have real-space projectors, a dipole correction and on a metal a finer mesh of k-points than the relaxations. Smearing is Gaussian, of 0.15 eV on a metal and otherwise 0.03, and energies are extrapolated to none. At each density, rigid molecules with extended chains were packed from random starts, the learned potential PET-MAD-S with D3 relaxed and varied the best of those, and DFT relaxed the lowest few. The free molecule is the lowest of up to four conformers, with its chain extended.", "known_errors": "This kind of calculation missed our marks against measured monolayers, each of which was compared at its measured density, or else at the one with the lowest energy per molecule. For 33 layers the change of work function was off by 0.5 to 0.6 eV (69 to 87%, by the functional), mostly too negative, which is about as poor as guessing one value. Only 8 of those were measured from a clean face, and there rev-vdW-DF2 was off by 0.4 eV (56%). The tilts of 22 were off by 23° (109%), mostly too large. The thicknesses of 13 were off by 18%, and the densities of 18 by 19%, both mostly too small. The energies are unchecked. A second, harder search of 55 random layers found a packing over 0.1 eV lower for 3 of them, by up to 0.3 eV (16%). It moved their changes of work function, which depend strongly on the packing, by about 0.14 eV (12%) on average, and by up to 1.6 eV. Finer k-points moved 16 layers' energies by at most 0.02 eV (0.3% on average). The layer is a perfect crystal with at most three molecules in its cell, on a flat face. So small a cell can space the heads unevenly, which overstates a layer's crowding. A real layer has disordered chains, domains and pinholes, and may rebuild the face, as thiolates do on Cu, Ag and Au by binding adatoms. The search started from the stated form of the head, with acidic protons free to move, so another form may be lower. No barrier to forming the layer, or to its falling apart, was calculated. The energies leave out the entropy that a gas loses on binding, and any solvent, so they don't by themselves say which density forms. ", "face": {"name": "bare Ru(0001)", "made": "The slab was cut from the bulk crystal, with 4 atomic layers. The lowest 2 are held at the bulk's places. It keeps the lattice constants of r²SCAN+rVV10, and was relaxed again in each layer's own cell."}, "molecule": {"formula": "C₂H₆S", "smiles": "SCC", "R": "ethyl"}, "equation": "R–SH → RS* + ½ H₂", "notation": "* marks what is on the face, and a negative energy is downhill from the clean face and the gas. A tilt is from the face's normal, and the thickness runs from the clean face's highest atom to each molecule's highest, both other than H, and is averaged over the cell's molecules. The change of work function is that of the vacuum level over the face, against that under the slab.", "layers": [{"molecules_per_nm²": 5.29, "area_per_molecule_Å²": 18.9, "molecules_in_the_cell": 1, "k_points": "10×10", "energy_of_the_equation_per_molecule_eV": {"rev-vdW-DF2": -2.25, "r²SCAN+rVV10": -2.41, "optB88-vdW": -2.18, "BEEF-vdW": -1.81}, "energy_per_area_in_rev-vdW-DF2_eV_per_nm²": -11.9, "change_of_work_function_eV": {"rev-vdW-DF2": -2.47, "r²SCAN+rVV10": -2.47, "optB88-vdW": -2.41, "BEEF-vdW": -2.24}, "work_function_of_the_clean_slab_eV": {"rev-vdW-DF2": 5.33, "r²SCAN+rVV10": 5.16, "optB88-vdW": 5.32, "BEEF-vdW": 5.23}, "thickness_Å": 4.5, "each_molecule's_bonds_to_the_face_Å": ["S–Ru 2.32, S–Ru 2.33, S–Ru 2.36"], "packings_relaxed_with_the_potential": 49, "DFT's_other_packings_above_it_eV_per_molecule": [0.01, 0.05]}, {"molecules_per_nm²": 4.54, "area_per_molecule_Å²": 22.0, "molecules_in_the_cell": 2, "k_points": "5×9", "energy_of_the_equation_per_molecule_eV": {"rev-vdW-DF2": -2.29, "r²SCAN+rVV10": -2.48, "optB88-vdW": -2.22, "BEEF-vdW": -1.82}, "energy_per_area_in_rev-vdW-DF2_eV_per_nm²": -10.4, "change_of_work_function_eV": {"rev-vdW-DF2": -2.38, "r²SCAN+rVV10": -2.4, "optB88-vdW": -2.33, "BEEF-vdW": -2.15}, "work_function_of_the_clean_slab_eV": {"rev-vdW-DF2": 5.33, "r²SCAN+rVV10": 5.16, "optB88-vdW": 5.32, "BEEF-vdW": 5.23}, "thickness_Å": 3.8, "each_molecule's_bonds_to_the_face_Å": ["S–Ru 2.31, S–Ru 2.31, S–Ru 2.32", "S–Ru 2.30, S–Ru 2.31, S–Ru 2.35"], "packings_relaxed_with_the_potential": 60, "DFT's_other_packings_above_it_eV_per_molecule": [0.04, 0.12]}, {"molecules_per_nm²": 3.97, "area_per_molecule_Å²": 25.2, "molecules_in_the_cell": 1, "k_points": "8×9", "energy_of_the_equation_per_molecule_eV": {"rev-vdW-DF2": -2.29, "r²SCAN+rVV10": -2.47, "optB88-vdW": -2.21, "BEEF-vdW": -1.83}, "energy_per_area_in_rev-vdW-DF2_eV_per_nm²": -9.1, "change_of_work_function_eV": {"rev-vdW-DF2": -2.26, "r²SCAN+rVV10": -2.28, "optB88-vdW": -2.2, "BEEF-vdW": -2.02}, "work_function_of_the_clean_slab_eV": {"rev-vdW-DF2": 5.36, "r²SCAN+rVV10": 5.17, "optB88-vdW": 5.32, "BEEF-vdW": 5.23}, "thickness_Å": 3.7, "each_molecule's_bonds_to_the_face_Å": ["S–Ru 2.31, S–Ru 2.31, S–Ru 2.35"], "packings_relaxed_with_the_potential": 54, "DFT's_other_packings_above_it_eV_per_molecule": [0.08, 0.08]}], "between_the_densities": {"molecules_per_nm²_with_the_lowest_energy_per_molecule": {"rev-vdW-DF2": 4.54, "r²SCAN+rVV10": 4.54, "optB88-vdW": 4.54, "BEEF-vdW": 3.97}, "one_density_is_within_0.05_eV_of_the_lowest_in_every_method": true, "energy_of_each_added_molecule_eV": {"from 3.97 to 4.54 per nm²": {"rev-vdW-DF2": -2.4, "r²SCAN+rVV10": -2.6, "optB88-vdW": -2.2, "BEEF-vdW": -1.7}, "from 4.54 to 5.29 per nm²": {"rev-vdW-DF2": -2.0, "r²SCAN+rVV10": -2.0, "optB88-vdW": -1.9, "BEEF-vdW": -1.8}}, "note": "An added molecule's energy is a small difference between two layers, which magnifies their errors several times."}, "structure_of_one_layer": {"molecules_per_nm²": 4.54, "cell_Å": [[-9.44, 2.336, 0.0], [0.0, -4.671, 0.0], [0.0, 0.0, 30.0]], "atoms_Å": ["Ru -6.74 -0.78 1.00 held", "Ru -5.39 -1.56 3.13 held", "Ru -6.74 -0.78 5.25", "Ru -5.35 -1.59 7.38", "Ru -8.09 1.56 1.00 held", "Ru -6.74 0.78 3.13 held", "Ru -8.09 1.56 5.27", "Ru -6.74 0.78 7.35", "Ru -4.05 -0.78 1.00 held", "Ru -2.70 -1.56 3.13 held", "Ru -4.04 -0.79 5.28", "Ru -2.73 -1.58 7.37", "Ru -5.39 -3.11 1.00 held", "Ru -4.05 0.78 3.13 held", "Ru -5.39 -3.11 5.28", "Ru -4.04 0.81 7.32", "Ru -1.35 -0.78 1.00 held", "Ru 0.00 -1.56 3.13 held", "Ru -1.35 -0.78 5.25", "Ru -0.00 -1.56 7.35", "Ru -2.70 -3.11 1.00 held", "Ru -1.35 -3.89 3.13 held", "Ru -2.70 -3.12 5.27", "Ru -1.35 -3.89 7.35", "Ru 0.00 -3.11 1.00 held", "Ru -8.09 -1.56 3.13 held", "Ru 0.00 -3.11 5.27", "Ru -8.08 -1.56 7.34", "S -6.73 -0.79 9.05", "C -6.97 -0.79 10.89", "C -8.29 -0.13 11.24", "H -6.93 -1.86 11.19", "H -6.11 -0.26 11.32", "H -8.31 0.91 10.89", "H -8.46 -0.14 12.33", "H -9.13 -0.66 10.75", "S -10.84 1.58 9.06", "C -11.28 1.68 10.86", "C -12.67 2.29 11.02", "H -11.24 0.64 11.24", "H -10.49 2.27 11.35", "H -12.70 3.30 10.59", "H -12.94 2.35 12.09", "H -13.41 1.67 10.49"]}, "run_times": ["rev-vdW-DF2 relaxation of a molecule in VASP, with the learned potential PET-MAD-S choosing the steps, 3 runs (2 to 9 atoms): 160 to 535 s each on 8 vCPUs (AMD EPYC, Intel Xeon).", "single points of a molecule in VASP, in rev-vdW-DF2, optB88-vdW, BEEF-vdW, 2 runs (2 to 9 atoms): 206 to 409 s each on 8 vCPUs (AMD EPYC).", "single points of a molecule in VASP, in r²SCAN+rVV10, 2 runs (2 to 9 atoms): 183 to 461 s each on 8 vCPUs (AMD EPYC).", "search over packings with the learned potential PET-MAD-S and D3, 2 runs (20 to 24 atoms): 110 to 164 s each on 16 vCPUs (AMD EPYC).", "rev-vdW-DF2 relaxation in VASP, with the learned potential PET-MAD-S choosing the steps, 18 runs (12 to 44 atoms): 575 to 2,504 s each on 16 vCPUs (AMD EPYC, Intel Xeon).", "single points in VASP, in rev-vdW-DF2, optB88-vdW, BEEF-vdW, 10 runs (12 to 44 atoms): 1,848 to 5,524 s each on 16 vCPUs (AMD EPYC, Intel Xeon).", "single points in VASP, in r²SCAN+rVV10, 6 runs (12 to 44 atoms): 1,599 to 3,816 s each on 32 vCPUs (AMD EPYC, Intel Xeon).", "single points in VASP, in rev-vdW-DF2, with spin, 3 runs (20 to 44 atoms): 669 to 1,717 s each on 16 vCPUs (AMD EPYC).", "search over packings with the learned potential PET-MAD-S and D3 (44 atoms): 315 s on 32 vCPUs (AMD EPYC)."]}